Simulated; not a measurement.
{"material": "I-42d CuBS₂(103) on Pnma Mg₂SiO₄(100)", "family": "junctions of semiconductors and insulators", "design": {"substrate": "Mg2SiO4", "film": "CuBS2", "fit": 1}, "method": "One abrupt interface between two stoichiometric slabs in vacuum, at 0 K, with the film strained to the substrate. Indices are on the axes of each space group's standard setting. Each crystal was relaxed beforehand in r²SCAN+rVV10 in VASP. The learned potential PET-MAD ranked its faces and endings, and with D3 chose the arrangement, and but for magnetic metals and some other magnets set the film's thinning and inner displacements and each slab's far face, which DFT holds as they are. r²SCAN+rVV10 in our DFT code (PAW, 480 eV, dipole correction) relaxed up to 6 Å on each side of the interface, and the same atoms of each slab alone, for up to three pairs of endings. The values are those of the pair with the highest work of separation less the cost of its two cuts, which is the potential's less what the bare slabs gain in DFT. Band edges are those of the unstrained bulk crystals in HSE06, plus any spin–orbit shift from r²SCAN in VASP, lined up by the atoms' potentials in each slab's middle, and followed to the interface along any field there.", "check_against_measurements": {"summary": "The valence offsets were compared with published measurements on 103 pairs, whatever face was measured, and the conduction offsets on 40, many of them derived from measured gaps. They were 0.91 and 0.93 eV off (root mean square). Half of the valence offsets were within 0.38 eV, but 19 missed by over 1 eV, and the worst by 3.9 eV. Sorted afterwards, those with a face that is said to be made neutral by a partly filled plane, or with a warning of a field, did no better than predicting no change, and those with a gap of over 6 eV were about 1.2 eV off. The work and the dipole are unchecked. About a fifth of the library was added after this comparison: most of its magnets, ordered alloys and semimetals, every crystal of over 24 atoms, and those with Pr, Nd or a noble gas.", "properties": {"valence offset": {"bar": "missed, with a mean error in a change of 0.92 eV, against a bar of 0.35 and 1.76 for predicting no change", "least_change_taken_as_resolved": "0.95 eV"}, "conduction offset": {"bar": "missed, with a mean error in a change of 0.70 eV, against a bar of 0.35 and 1.42 for predicting no change", "least_change_taken_as_resolved": "0.95 eV"}}}, "known_limit": "Our DFT code often warns that a k-mesh, which is shifted off Γ, lacks the crystal's symmetry. For 107 bulk crystals with that warning, the HSE06 gaps were within 0.1 eV of VASP's. Its effect on the slabs is untested.", "warnings": ["Only those faces of Mg₂SiO₄ that have small cells were tried, so it may have one of lower energy.", "Nothing tests how far the two crystals would react in time, or whether this interface could be grown. Other faces, endings or oxygen contents can give very different values."], "caution": "Some of these results are doubtful; see the notes after them.", "substrate": {"formula": "Mg2SiO4", "space_group": "Pnma", "lattice_lengths_A": [10.116, 5.941, 4.739], "face": "(100)", "cells_in_the_ending": 1, "outer_planes_before_relaxing": "Mg, O₂ at 0.6 Å, SiO at 1.3 Å, O at 1.7 Å", "on_the_relaxed_bare_face": "each element's outermost atom lies at a depth of 0.0 Å for Mg, 0.2 Å for O and 0.9 Å for Si", "hse06_gap_eV": 6.78, "r2scan_rvv10_gap_without_spin_orbit_coupling_eV": 5.67, "spin_orbit_coupling_included": false, "bare_ionisation_energy_eV": 6.57, "bare_electron_affinity_eV": -0.21}, "film": {"formula": "CuBS2", "space_group": "I-42d", "lattice_lengths_A": [4.974, 4.974, 9.012], "face": "(103)", "cells_in_the_ending": 1, "outer_planes_before_relaxing": "Cu, S at 0.3 Å, CuS at 0.7 Å, B at 1.3 Å", "on_the_relaxed_bare_face": "each element's outermost atom lies at a depth of 0.0 Å for S, 0.2 Å for Cu and 1.5 Å for B", "note": "The lattice lengths are the unstrained crystal's, and the bare levels the strained film's.", "hse06_gap_eV": 2.74, "r2scan_rvv10_gap_without_spin_orbit_coupling_eV": 1.91, "spin_orbit_coupling_included": true, "bare_ionisation_energy_eV": 6.02, "bare_electron_affinity_eV": 3.28}, "fit": "2 cells of CuBS₂(103) on 3 of Mg₂SiO₄(100), with [010] along [001], in 84.5 Å² and 280 atoms; the film is strained by +2.2% and −4.7% in the plane and +1.7% along its normal", "values": {"valence_offset_eV": 2.17, "conduction_offset_eV": -1.88, "work_of_separation_J_per_m2": 0.79, "shortest_distance_across_A": 1.94, "interface_dipole_eV": 1.61, "alignment": "straddling (type I), with the lower conduction edge in CuBS₂ and the higher valence edge in CuBS₂"}, "standard_errors": {}, "definitions": {"valence_offset_eV": "The film's valence edge less the substrate's.", "conduction_offset_eV": "The film's conduction edge less the substrate's.", "work_of_separation_J_per_m2": "The energy to part the interface into two relaxed slabs, with the film still strained.", "shortest_distance_across_A": "The shortest distance between an atom of the substrate and one of the film.", "interface_dipole_eV": "How far joining raises the film's levels against the substrate's, from where a common vacuum level puts them."}, "search": ["the learned potential PET-MAD, with D3's dispersion, relaxed 32 placings of 2 pairs of endings, and has a work of separation of 0.82 J/m² for this one", "Mg₂SiO₄ ends, before relaxing and in one cell of its face, in Mg, O₂ at 0.6 Å, SiO at 1.3 Å, O at 1.7 Å", "CuBS₂ ends, before relaxing and in one cell of its face, in Cu, S at 0.3 Å, CuS at 0.7 Å, B at 1.3 Å"], "other_endings": ["in the same DFT with CuBS₂ ending in S, B at 0.5 Å, S at 0.8 Å, B at 1.1 Å, which ranks 0.48 J/m² behind: valence offset −0.43 eV, conduction offset −4.48 eV, dipole −0.14 eV and work of separation 0.31 J/m², with a bare ionisation energy of 6.87 eV for CuBS₂ and S–Mg nearest across (its joined cell's furthest atom, of B, moved 0.66 Å)"], "bonding": "shortest distance across 1.94 Å (Cu–O, the film's atom first); contacts within 1.17 times their covalent radii and 0.7 Å of both atoms' shortest: Cu–O 3.6 per nm² at 1.94–2.25 Å, S–Mg 3.6 per nm² at 2.48–2.84 Å", "structure": {"cell_A": [[4.739, 0.0, 0.0], [0.0, 17.822, 0.0], [0.0, 0.0, 53.76]], "symbols": "Mg O O Si O O Mg Mg O O Si O O Mg Mg O O Si O O Mg Mg O O Si O O Mg Mg O O Si O O Mg Mg O O Si O O Mg Mg O O Si O O Mg Mg O O Si O O Mg Mg O O Si O O Mg Mg O O Si O O Mg Mg O O Si O O Mg Mg O O Si O O Mg Mg O O Si O O Mg Mg O O Si O O Mg Mg O O Si O O Mg Mg O O Si O O Mg Mg O O Si O O Mg Mg O O Si O O Mg Mg O O Si O O Mg Mg O O Si O O Mg Mg O O Si O O Mg Mg O O Si O O Mg Mg O O Si O O Mg Mg O O Si O O Mg S B S B S Cu S Cu S B S B S Cu S Cu S B S B S Cu S Cu S B S B S Cu S Cu S B S B S Cu S Cu S B S B S Cu S Cu S B S B S Cu S Cu S B S B S Cu S Cu S B S B S Cu S Cu S B S B S Cu S Cu S B S B S Cu S Cu S B S B S Cu S Cu S B S B S Cu S Cu S B S B S Cu S Cu", "substrate_atoms": 168, "positions_from_the_learned_potential_A": [[2.18, 4.46, 7.35], [1.32, 0.15, 7.56], [1.33, 2.82, 7.56], [1.98, 1.49, 8.24], [3.56, 1.49, 8.39], [3.47, 4.46, 8.74], [4.7, 2.93, 9.22], [4.7, 0.05, 9.22], [1.27, 1.49, 9.76], [1.12, 4.46, 10.14], [2.72, 4.46, 10.24], [3.43, 5.75, 10.93], [3.43, 3.16, 10.93], [2.39, 1.49, 11.47], [0.05, 4.46, 12.04], [1.06, 0.19, 12.65], [1.06, 2.78, 12.65], [0.35, 1.49, 13.35], [3.47, 1.49, 13.38], [3.69, 4.46, 13.76], [2.37, 2.97, 14.3], [2.37, 0.0, 14.3], [1.05, 1.49, 14.85], [1.27, 4.46, 15.23], [4.39, 4.46, 15.26], [3.68, 5.75, 15.96], [3.68, 3.16, 15.96], [4.7, 1.49, 16.57], [2.33, 4.46, 17.1], [1.31, 0.19, 17.71], [1.31, 2.78, 17.71], [2.02, 1.49, 18.41], [3.64, 1.49, 18.44], [3.42, 4.46, 18.81], [0.0, 2.97, 19.36], [0.0, 0.0, 19.36], [1.32, 1.49, 19.91], [1.1, 4.46, 20.29], [2.72, 4.46, 20.31], [3.43, 5.75, 21.02], [3.43, 3.16, 21.02], [2.41, 1.52, 21.64], [0.02, 4.46, 22.24], [1.04, 0.2, 22.73], [1.06, 2.78, 22.77], [0.34, 1.5, 23.46], [3.47, 1.48, 23.5], [3.65, 4.43, 23.94], [2.36, 2.99, 24.53], [2.34, 17.8, 24.33], [1.06, 1.43, 24.97], [1.23, 4.43, 25.31], [4.38, 4.43, 25.46], [3.76, 5.8, 26.09], [3.76, 3.06, 26.11], [4.64, 1.44, 26.56], [2.18, 10.4, 7.35], [1.32, 6.09, 7.56], [1.33, 8.76, 7.56], [1.98, 7.43, 8.24], [3.56, 7.43, 8.39], [3.47, 10.4, 8.74], [4.7, 8.87, 9.22], [4.7, 5.99, 9.22], [1.27, 7.43, 9.76], [1.12, 10.4, 10.14], [2.72, 10.4, 10.24], [3.43, 11.69, 10.93], [3.43, 9.1, 10.93], [2.39, 7.43, 11.47], [0.05, 10.4, 12.04], [1.06, 6.13, 12.65], [1.06, 8.72, 12.65], [0.35, 7.43, 13.35], [3.47, 7.43, 13.38], [3.69, 10.4, 13.76], [2.37, 8.91, 14.3], [2.37, 5.94, 14.3], [1.05, 7.43, 14.85], [1.27, 10.4, 15.23], [4.39, 10.4, 15.26], [3.68, 11.69, 15.96], [3.68, 9.1, 15.96], [4.7, 7.43, 16.57], [2.33, 10.4, 17.1], [1.31, 6.13, 17.71], [1.31, 8.72, 17.71], [2.02, 7.43, 18.41], [3.64, 7.43, 18.44], [3.42, 10.4, 18.81], [0.0, 8.91, 19.36], [0.0, 5.94, 19.36], [1.32, 7.43, 19.91], [1.1, 10.4, 20.29], [2.72, 10.4, 20.31], [3.43, 11.69, 21.02], [3.43, 9.1, 21.02], [2.42, 7.39, 21.65], [0.05, 10.38, 22.16], [1.08, 6.14, 22.79], [1.07, 8.73, 22.79], [0.37, 7.42, 23.51], [3.49, 7.42, 23.5], [3.69, 10.47, 23.84], [2.41, 8.92, 24.36], [2.36, 5.89, 24.54], [1.1, 7.45, 25.0], [1.27, 10.43, 25.38], [4.38, 10.43, 25.35], [3.71, 11.73, 26.06], [3.77, 9.04, 25.88], [4.58, 7.44, 26.57], [2.18, 16.34, 7.35], [1.32, 12.03, 7.56], [1.33, 14.7, 7.56], [1.98, 13.37, 8.24], [3.56, 13.37, 8.39], [3.47, 16.34, 8.74], [4.7, 14.81, 9.22], [4.7, 11.93, 9.22], [1.27, 13.37, 9.76], [1.12, 16.34, 10.14], [2.72, 16.34, 10.24], [3.43, 17.63, 10.93], [3.43, 15.04, 10.93], [2.39, 13.37, 11.47], [0.05, 16.34, 12.04], [1.06, 12.07, 12.65], [1.06, 14.67, 12.65], [0.35, 13.37, 13.35], [3.47, 13.37, 13.38], [3.69, 16.34, 13.76], [2.37, 14.85, 14.3], [2.37, 11.88, 14.3], [1.05, 13.37, 14.85], [1.27, 16.34, 15.23], [4.39, 16.34, 15.26], [3.68, 17.64, 15.96], [3.68, 15.04, 15.96], [4.7, 13.37, 16.57], [2.33, 16.34, 17.1], [1.31, 12.07, 17.71], [1.31, 14.67, 17.71], [2.02, 13.37, 18.41], [3.64, 13.37, 18.44], [3.42, 16.34, 18.81], [0.0, 14.85, 19.36], [0.0, 11.88, 19.36], [1.32, 13.37, 19.91], [1.1, 16.34, 20.29], [2.72, 16.34, 20.31], [3.43, 17.64, 21.02], [3.43, 15.04, 21.02], [2.42, 13.37, 21.63], [0.04, 16.35, 22.16], [1.07, 12.06, 22.77], [1.05, 14.65, 22.74], [0.35, 13.36, 23.45], [3.48, 13.38, 23.49], [3.64, 16.33, 23.84], [2.34, 14.87, 24.42], [2.38, 11.89, 24.44], [1.07, 13.37, 24.95], [1.2, 16.35, 25.24], [4.34, 16.31, 25.34], [3.64, 17.65, 26.01], [3.69, 14.99, 26.01], [4.6, 13.37, 26.49], [2.49, 7.36, 46.41], [1.7, 8.51, 45.38], [2.21, 10.32, 45.64], [3.91, 2.81, 44.61], [0.13, 4.4, 44.71], [3.56, 6.32, 44.72], [0.36, 8.04, 44.13], [3.58, 9.73, 43.88], [2.41, 2.7, 43.61], [1.29, 4.27, 43.17], [2.28, 5.89, 42.89], [1.27, 7.54, 42.51], [2.48, 8.98, 42.06], [3.71, 2.0, 41.92], [0.35, 3.72, 41.54], [3.65, 5.41, 41.19], [0.11, 7.29, 41.02], [3.67, 8.74, 40.56], [2.25, 1.51, 40.25], [1.3, 3.19, 39.93], [2.49, 4.63, 39.45], [1.31, 6.54, 39.3], [2.71, 8.25, 38.94], [1.31, 9.96, 38.58], [0.12, 2.95, 38.42], [3.67, 4.39, 37.95], [4.62, 6.07, 37.63], [3.67, 7.75, 37.31], [0.12, 9.19, 36.84], [1.31, 2.18, 36.69], [2.71, 3.89, 36.32], [1.31, 5.61, 35.96], [2.49, 7.51, 35.81], [1.3, 8.95, 35.33], [4.62, 1.72, 35.02], [3.67, 3.39, 34.7], [0.12, 4.84, 34.22], [3.68, 6.74, 34.07], [0.34, 8.44, 33.72], [3.67, 10.14, 33.34], [2.49, 3.14, 33.2], [1.29, 4.59, 32.75], [2.27, 6.26, 32.38], [1.28, 7.93, 32.09], [2.43, 9.43, 31.61], [3.64, 2.36, 31.43], [0.37, 4.04, 31.15], [3.56, 5.66, 30.56], [0.05, 7.65, 30.63], [3.59, 9.1, 30.11], [2.35, 1.89, 29.65], [1.67, 3.6, 29.88], [2.37, 4.81, 28.77], [1.55, 6.76, 29.25], [2.83, 8.42, 28.51], [1.95, 9.83, 27.14], [0.12, 16.27, 46.41], [4.07, 17.42, 45.38], [4.58, 1.41, 45.64], [1.54, 11.72, 44.61], [2.5, 13.31, 44.71], [1.19, 15.24, 44.72], [2.73, 16.95, 44.13], [1.21, 0.82, 43.88], [0.04, 11.61, 43.61], [3.66, 13.18, 43.17], [4.65, 14.8, 42.89], [3.64, 16.45, 42.51], [0.11, 0.07, 42.06], [1.34, 10.91, 41.92], [2.72, 12.63, 41.54], [1.28, 14.32, 41.19], [2.48, 16.2, 41.02], [1.3, 17.66, 40.56], [4.62, 10.42, 40.25], [3.67, 12.1, 39.93], [0.12, 13.54, 39.45], [3.68, 15.45, 39.3], [0.34, 17.16, 38.94], [3.68, 1.05, 38.58], [2.49, 11.86, 38.42], [1.3, 13.3, 37.95], [2.25, 14.98, 37.63], [1.3, 16.66, 37.31], [2.49, 0.28, 36.84], [3.68, 11.09, 36.69], [0.34, 12.81, 36.32], [3.68, 14.52, 35.96], [0.12, 16.42, 35.81], [3.67, 0.04, 35.33], [2.25, 10.63, 35.02], [1.3, 12.31, 34.7], [2.49, 13.75, 34.22], [1.31, 15.65, 34.07], [2.74, 17.34, 33.7], [1.33, 1.24, 33.37], [0.12, 12.04, 33.18], [3.67, 13.49, 32.76], [4.66, 15.15, 32.37], [3.71, 16.84, 32.08], [0.15, 0.49, 31.63], [1.13, 11.3, 31.28], [2.75, 12.93, 31.13], [1.33, 14.7, 30.62], [2.53, 16.61, 30.57], [1.34, 0.28, 30.14], [4.6, 10.73, 29.51], [4.08, 12.42, 29.92], [0.11, 13.76, 28.91], [4.01, 15.83, 29.06], [0.53, 17.61, 28.48], [2.25, 17.21, 27.28]], "relaxed_positions_A": [[2.18, 4.46, 7.35], [1.32, 0.15, 7.56], [1.33, 2.82, 7.56], [1.98, 1.49, 8.24], [3.56, 1.49, 8.39], [3.47, 4.46, 8.74], [4.7, 2.93, 9.22], [4.7, 0.05, 9.22], [1.27, 1.49, 9.76], [1.12, 4.46, 10.14], [2.72, 4.46, 10.24], [3.43, 5.75, 10.93], [3.43, 3.16, 10.93], [2.39, 1.49, 11.47], [0.05, 4.46, 12.04], [1.06, 0.19, 12.65], [1.06, 2.78, 12.65], [0.35, 1.49, 13.35], [3.47, 1.49, 13.38], [3.69, 4.46, 13.76], [2.37, 2.97, 14.3], [2.37, 0.0, 14.3], [1.05, 1.49, 14.85], [1.27, 4.46, 15.23], [4.39, 4.46, 15.26], [3.68, 5.75, 15.96], [3.68, 3.16, 15.96], [4.7, 1.49, 16.57], [2.33, 4.46, 17.1], [1.31, 0.19, 17.71], [1.31, 2.78, 17.71], [2.02, 1.49, 18.41], [3.64, 1.49, 18.44], [3.42, 4.46, 18.81], [0.0, 2.97, 19.36], [0.0, 0.0, 19.36], [1.32, 1.49, 19.91], [1.1, 4.46, 20.29], [2.72, 4.46, 20.31], [3.43, 5.75, 21.02], [3.43, 3.16, 21.02], [2.41, 1.51, 21.63], [0.02, 4.46, 22.23], [1.04, 0.19, 22.75], [1.06, 2.78, 22.78], [0.34, 1.49, 23.47], [3.47, 1.48, 23.51], [3.65, 4.44, 23.95], [2.35, 2.99, 24.52], [2.34, 17.8, 24.33], [1.07, 1.43, 24.97], [1.23, 4.44, 25.31], [4.38, 4.44, 25.47], [3.75, 5.8, 26.1], [3.75, 3.07, 26.11], [4.63, 1.45, 26.56], [2.18, 10.4, 7.35], [1.32, 6.09, 7.56], [1.33, 8.76, 7.56], [1.98, 7.43, 8.24], [3.56, 7.43, 8.39], [3.47, 10.4, 8.74], [4.7, 8.87, 9.22], [4.7, 5.99, 9.22], [1.27, 7.43, 9.76], [1.12, 10.4, 10.14], [2.72, 10.4, 10.24], [3.43, 11.69, 10.93], [3.43, 9.1, 10.93], [2.39, 7.43, 11.47], [0.05, 10.4, 12.04], [1.06, 6.13, 12.65], [1.06, 8.72, 12.65], [0.35, 7.43, 13.35], [3.47, 7.43, 13.38], [3.69, 10.4, 13.76], [2.37, 8.91, 14.3], [2.37, 5.94, 14.3], [1.05, 7.43, 14.85], [1.27, 10.4, 15.23], [4.39, 10.4, 15.26], [3.68, 11.69, 15.96], [3.68, 9.1, 15.96], [4.7, 7.43, 16.57], [2.33, 10.4, 17.1], [1.31, 6.13, 17.71], [1.31, 8.72, 17.71], [2.02, 7.43, 18.41], [3.64, 7.43, 18.44], [3.42, 10.4, 18.81], [0.0, 8.91, 19.36], [0.0, 5.94, 19.36], [1.32, 7.43, 19.91], [1.1, 10.4, 20.29], [2.72, 10.4, 20.31], [3.43, 11.69, 21.02], [3.43, 9.1, 21.02], [2.42, 7.39, 21.63], [0.04, 10.39, 22.15], [1.08, 6.14, 22.78], [1.06, 8.73, 22.79], [0.37, 7.42, 23.49], [3.49, 7.42, 23.49], [3.69, 10.47, 23.85], [2.41, 8.91, 24.33], [2.36, 5.89, 24.52], [1.1, 7.45, 24.99], [1.26, 10.41, 25.39], [4.37, 10.42, 25.36], [3.7, 11.71, 26.09], [3.74, 9.04, 25.9], [4.59, 7.44, 26.55], [2.18, 16.34, 7.35], [1.32, 12.03, 7.56], [1.33, 14.7, 7.56], [1.98, 13.37, 8.24], [3.56, 13.37, 8.39], [3.47, 16.34, 8.74], [4.7, 14.81, 9.22], [4.7, 11.93, 9.22], [1.27, 13.37, 9.76], [1.12, 16.34, 10.14], [2.72, 16.34, 10.24], [3.43, 17.63, 10.93], [3.43, 15.04, 10.93], [2.39, 13.37, 11.47], [0.05, 16.34, 12.04], [1.06, 12.07, 12.65], [1.06, 14.67, 12.65], [0.35, 13.37, 13.35], [3.47, 13.37, 13.38], [3.69, 16.34, 13.76], [2.37, 14.85, 14.3], [2.37, 11.88, 14.3], [1.05, 13.37, 14.85], [1.27, 16.34, 15.23], [4.39, 16.34, 15.26], [3.68, 17.64, 15.96], [3.68, 15.04, 15.96], [4.7, 13.37, 16.57], [2.33, 16.34, 17.1], [1.31, 12.07, 17.71], [1.31, 14.67, 17.71], [2.02, 13.37, 18.41], [3.64, 13.37, 18.44], [3.42, 16.34, 18.81], [0.0, 14.85, 19.36], [0.0, 11.88, 19.36], [1.32, 13.37, 19.91], [1.1, 16.34, 20.29], [2.72, 16.34, 20.31], [3.43, 17.64, 21.02], [3.43, 15.04, 21.02], [2.42, 13.37, 21.62], [0.03, 16.35, 22.15], [1.07, 12.07, 22.78], [1.06, 14.66, 22.77], [0.35, 13.37, 23.46], [3.48, 13.38, 23.51], [3.64, 16.33, 23.87], [2.34, 14.88, 24.43], [2.37, 11.89, 24.43], [1.07, 13.36, 24.97], [1.21, 16.35, 25.29], [4.34, 16.31, 25.36], [3.64, 17.65, 26.04], [3.68, 15.0, 26.06], [4.58, 13.36, 26.5], [2.48, 7.34, 46.46], [1.69, 8.49, 45.43], [2.2, 10.31, 45.69], [3.9, 2.79, 44.66], [0.12, 4.38, 44.76], [3.55, 6.31, 44.77], [0.35, 8.03, 44.18], [3.57, 9.72, 43.93], [2.4, 2.68, 43.66], [1.28, 4.25, 43.22], [2.27, 5.88, 42.94], [1.26, 7.53, 42.56], [2.46, 8.97, 42.11], [3.7, 1.98, 41.97], [0.33, 3.71, 41.59], [3.64, 5.39, 41.24], [0.1, 7.27, 41.07], [3.66, 8.73, 40.61], [2.24, 1.5, 40.3], [1.29, 3.17, 39.98], [2.48, 4.62, 39.5], [1.3, 6.52, 39.35], [2.7, 8.23, 38.99], [1.3, 9.94, 38.63], [0.11, 2.93, 38.47], [3.66, 4.38, 38.0], [4.61, 6.06, 37.68], [3.66, 7.73, 37.36], [0.11, 9.18, 36.89], [1.3, 2.17, 36.74], [2.7, 3.88, 36.37], [1.3, 5.59, 36.01], [2.48, 7.49, 35.86], [1.29, 8.94, 35.38], [4.61, 1.7, 35.07], [3.66, 3.38, 34.75], [0.11, 4.82, 34.27], [3.67, 6.73, 34.12], [0.33, 8.44, 33.76], [3.66, 10.14, 33.38], [2.48, 3.13, 33.24], [1.28, 4.59, 32.79], [2.26, 6.25, 32.43], [1.27, 7.93, 32.13], [2.43, 9.44, 31.66], [3.63, 2.36, 31.45], [0.36, 4.05, 31.18], [3.58, 5.69, 30.6], [0.06, 7.65, 30.67], [3.58, 9.11, 30.15], [2.34, 1.88, 29.68], [1.69, 3.6, 29.93], [2.4, 4.79, 28.81], [1.59, 6.77, 29.28], [2.84, 8.46, 28.54], [2.02, 9.82, 27.11], [0.11, 16.25, 46.46], [4.06, 17.4, 45.43], [4.57, 1.4, 45.69], [1.53, 11.7, 44.66], [2.49, 13.29, 44.76], [1.18, 15.22, 44.77], [2.72, 16.94, 44.18], [1.2, 0.81, 43.93], [0.03, 11.59, 43.66], [3.65, 13.17, 43.22], [4.64, 14.79, 42.94], [3.62, 16.44, 42.56], [0.09, 0.06, 42.11], [1.33, 10.89, 41.97], [2.7, 12.62, 41.59], [1.27, 14.3, 41.24], [2.47, 16.19, 41.07], [1.29, 17.64, 40.61], [4.61, 10.41, 40.3], [3.66, 12.09, 39.98], [0.11, 13.53, 39.5], [3.67, 15.43, 39.35], [0.33, 17.14, 38.99], [3.67, 1.03, 38.63], [2.48, 11.85, 38.47], [1.29, 13.29, 38.0], [2.24, 14.97, 37.68], [1.29, 16.64, 37.36], [2.48, 0.27, 36.89], [3.67, 11.08, 36.74], [0.33, 12.79, 36.37], [3.67, 14.5, 36.01], [0.11, 16.4, 35.86], [3.66, 0.02, 35.38], [2.24, 10.61, 35.07], [1.29, 12.29, 34.75], [2.48, 13.74, 34.27], [1.3, 15.64, 34.12], [2.72, 17.33, 33.75], [1.32, 1.23, 33.41], [0.11, 12.04, 33.23], [3.65, 13.49, 32.8], [4.65, 15.15, 32.42], [3.7, 16.84, 32.12], [0.14, 0.5, 31.67], [1.14, 11.3, 31.32], [2.74, 12.95, 31.17], [1.31, 14.71, 30.65], [2.53, 16.6, 30.61], [1.33, 0.28, 30.16], [4.6, 10.73, 29.57], [4.1, 12.44, 29.98], [0.11, 13.76, 28.94], [4.01, 15.84, 29.07], [0.53, 17.61, 28.51], [2.18, 17.2, 27.24]], "largest_force_eV_per_A": 0.042}, "notes_on_the_results": {"warnings": ["The joined cell has rearranged, moving an atom of Cu in CuBS₂ by 2.7 Å, and another search could end elsewhere.", "The crystals have begun to react or mix, and the values include that. These atoms have lost at least half of their shortest bonds to their own crystal, and are bonded to the other: 2 Cu of CuBS₂ (from S to O)."]}, "run_times": ["structure search with the learned potential PET-MAD and D3 (280 atoms): 1,251 s on 16 vCPUs (Intel Xeon).", "r²SCAN+rVV10 potentials and edges of a bulk crystal in our DFT code, 2 runs (8 to 28 atoms): 5 to 7 s each on 16 vCPUs (AMD EPYC, Intel Xeon).", "HSE06 band edges of a bulk crystal in our DFT code, 2 runs (8 to 28 atoms): 9 to 14 s each on 16 vCPUs (AMD EPYC, Intel Xeon).", "r²SCAN+rVV10 relaxation of a slab in our DFT code, 5 runs (112 to 280 atoms): 110 to 2,317 s each on 16 vCPUs (AMD EPYC, Intel Xeon).", "r²SCAN+rVV10 single point of a slab in our DFT code, 5 runs (112 to 280 atoms): 105 to 874 s each on 16 vCPUs (AMD EPYC, Intel Xeon)."]}